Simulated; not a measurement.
{"material": "I-42d CdSiAs₂(101) on F-43m TiPtSn(100)", "family": "junctions of semiconductors and insulators", "design": {"substrate": "TiPtSn", "film": "CdSiAs2", "fit": 1}, "method": "One abrupt interface between two stoichiometric slabs in vacuum, at 0 K, with the film strained to the substrate. Indices are on the axes of each space group's standard setting. Each crystal was relaxed beforehand in r²SCAN+rVV10 in VASP. The learned potential PET-MAD ranked its faces and endings, and with D3 chose the arrangement, and but for magnetic metals and some other magnets set the film's thinning and inner displacements and each slab's far face, which DFT holds as they are. r²SCAN+rVV10 in our DFT code (PAW, 480 eV, dipole correction) relaxed up to 6 Å on each side of the interface, and the same atoms of each slab alone, for up to three pairs of endings. The values are those of the pair with the highest work of separation less the cost of its two cuts, which is the potential's less what the bare slabs gain in DFT. Band edges are those of the unstrained bulk crystals in HSE06, plus any spin–orbit shift from r²SCAN in VASP, lined up by the atoms' potentials in each slab's middle, and followed to the interface along any field there.", "check_against_measurements": {"summary": "The valence offsets were compared with published measurements on 103 pairs, whatever face was measured, and the conduction offsets on 40, many of them derived from measured gaps. They were 0.91 and 0.93 eV off (root mean square). Half of the valence offsets were within 0.38 eV, but 19 missed by over 1 eV, and the worst by 3.9 eV. Sorted afterwards, those with a face that is said to be made neutral by a partly filled plane, or with a warning of a field, did no better than predicting no change, and those with a gap of over 6 eV were about 1.2 eV off. The work and the dipole are unchecked. About a fifth of the library was added after this comparison: most of its magnets, ordered alloys and semimetals, every crystal of over 24 atoms, and those with Pr, Nd or a noble gas.", "properties": {"valence offset": {"bar": "missed, with a mean error in a change of 0.92 eV, against a bar of 0.35 and 1.76 for predicting no change", "least_change_taken_as_resolved": "0.95 eV"}, "conduction offset": {"bar": "missed, with a mean error in a change of 0.70 eV, against a bar of 0.35 and 1.42 for predicting no change", "least_change_taken_as_resolved": "0.95 eV"}}}, "known_limit": "Our DFT code often warns that a k-mesh, which is shifted off Γ, lacks the crystal's symmetry. For 107 bulk crystals with that warning, the HSE06 gaps were within 0.1 eV of VASP's. Its effect on the slabs is untested.", "warnings": ["Nothing tests how far the two crystals would react in time, or whether this interface could be grown. Other faces, endings or oxygen contents can give very different values."], "caution": "Some of these results are doubtful; see the notes after them.", "substrate": {"formula": "TiPtSn", "space_group": "F-43m", "lattice_lengths_A": [6.178, 6.178, 6.178], "face": "(100)", "cells_in_the_ending": 2, "outer_planes_before_relaxing": "Pt, Ti₂Sn₂ at 1.5 Å", "on_the_relaxed_bare_face": "each element's outermost atom lies at a depth of 0.0 Å for Pt, 1.0 Å for Sn and 1.3 Å for Ti", "hse06_gap_eV": 1.21, "r2scan_rvv10_gap_without_spin_orbit_coupling_eV": 0.99, "spin_orbit_coupling_included": true, "bare_ionisation_energy_eV": 4.84, "bare_electron_affinity_eV": 3.64}, "film": {"formula": "CdSiAs2", "space_group": "I-42d", "lattice_lengths_A": [5.9, 5.9, 10.918], "face": "(101)", "cells_in_the_ending": 2, "outer_planes_before_relaxing": "Cd, As at 0.6 Å, Cd at 1.3 Å, As₂ at 2.2 Å", "on_the_relaxed_bare_face": "each element's outermost atom lies at a depth of 0.0 Å for As, 0.5 Å for Cd and 2.1 Å for Si", "note": "The lattice lengths are the unstrained crystal's, and the bare levels the strained film's.", "hse06_gap_eV": 1.45, "r2scan_rvv10_gap_without_spin_orbit_coupling_eV": 1.13, "spin_orbit_coupling_included": true, "bare_ionisation_energy_eV": 5.2, "bare_electron_affinity_eV": 3.74}, "fit": "2 cells of CdSiAs₂(101) on 4 of TiPtSn(100), with [010] along [001], in 76.3 Å² and 176 atoms; the film is strained by +4.7% and −0.4% in the plane and −1.7% along its normal", "values": {"valence_offset_eV": -0.13, "conduction_offset_eV": 0.12, "work_of_separation_J_per_m2": 1.57, "shortest_distance_across_A": 2.37, "interface_dipole_eV": 0.22, "alignment": "between types I and II, as the two conduction edges are nearly level"}, "standard_errors": {}, "definitions": {"valence_offset_eV": "The film's valence edge less the substrate's.", "conduction_offset_eV": "The film's conduction edge less the substrate's.", "work_of_separation_J_per_m2": "The energy to part the interface into two relaxed slabs, with the film still strained.", "shortest_distance_across_A": "The shortest distance between an atom of the substrate and one of the film.", "interface_dipole_eV": "How far joining raises the film's levels against the substrate's, from where a common vacuum level puts them."}, "search": ["the learned potential PET-MAD, with D3's dispersion, relaxed 32 placings, and has a work of separation of 1.59 J/m² for this one", "TiPtSn(100) is made neutral by a partly filled outer plane, and ends, before relaxing and in 2 cells of its face, in Pt, Ti₂Sn₂ at 1.5 Å", "CdSiAs₂(101) is made neutral by a partly filled outer plane, and ends, before relaxing and in 2 cells of its face, in Cd, As at 0.6 Å, Cd at 1.3 Å, As₂ at 2.2 Å"], "other_endings": [], "bonding": "shortest distance across 2.37 Å (Si–Pt, the film's atom first); contacts within 1.17 times their covalent radii and 0.7 Å of both atoms' shortest: Si–Pt 1.3 per nm² at 2.37 Å, As–Ti 2.6 per nm² at 2.42–3.01 Å, As–Pt 3.9 per nm² at 2.50–2.66 Å, Cd–Pt 1.3 per nm² at 2.80 Å, Cd–Ti 3.9 per nm² at 2.90–3.11 Å, Cd–Sn 3.9 per nm² at 2.91–3.13 Å", "structure": {"cell_A": [[4.369, 4.369, 0.0], [-8.738, 8.738, 0.0], [0.0, 0.0, 64.0]], "symbols": "Pt Ti Sn Ti Sn Pt Pt Ti Sn Ti Sn Pt Pt Ti Sn Ti Sn Pt Pt Ti Sn Ti Sn Pt Pt Ti Sn Ti Sn Pt Pt Ti Sn Ti Sn Pt Pt Ti Sn Ti Sn Pt Pt Ti Sn Ti Sn Pt Pt Ti Sn Ti Sn Pt Pt Ti Sn Ti Sn Pt Pt Ti Sn Ti Sn Pt Pt Ti Sn Ti Sn Pt Pt Ti Sn Ti Sn Pt Pt Ti Sn Ti Sn Pt Pt Ti Sn Ti Sn Pt Pt Ti Sn Ti Sn Pt Cd As Cd As As Si Si As As Si Si As As Cd Cd As As Cd Cd As As Si Si As As Si Si As As Cd Cd As As Cd Cd As As Si Si As As Si Si As As Cd Cd As As Cd Cd As As Si Si As As Si Si As As Cd Cd As As Cd Cd As As Si Si As As Si Si As As Cd As Cd", "substrate_atoms": 96, "positions_from_the_learned_potential_A": [[-0.01, 6.55, 6.95], [-6.46, 10.92, 8.24], [-0.01, 4.06, 7.91], [2.08, 6.55, 8.24], [-0.0, 0.3, 7.91], [-2.19, 4.37, 9.64], [2.18, 4.37, 9.64], [-4.37, 4.37, 11.15], [2.19, 6.55, 11.21], [-0.0, 4.37, 11.15], [-6.55, 10.92, 11.21], [0.0, 6.55, 12.72], [0.0, 2.18, 12.72], [2.18, 2.18, 14.26], [0.0, 4.37, 14.26], [2.18, 6.55, 14.26], [0.0, 0.0, 14.26], [-2.18, 4.37, 15.81], [2.18, 4.37, 15.81], [-4.37, 4.37, 17.35], [2.18, 6.55, 17.35], [0.0, 4.37, 17.35], [2.18, 2.18, 17.35], [0.0, 6.55, 18.9], [0.0, 2.18, 18.9], [-2.18, 6.55, 20.44], [0.0, 4.37, 20.44], [-2.18, 2.18, 20.44], [0.0, 0.0, 20.44], [-2.18, 4.37, 21.99], [2.18, 4.37, 21.99], [-4.37, 4.37, 23.53], [2.18, 6.55, 23.53], [0.0, 4.37, 23.53], [2.18, 2.18, 23.53], [0.0, 6.55, 25.08], [0.0, 2.18, 25.08], [-2.19, 6.56, 26.61], [0.05, 4.37, 26.58], [-2.17, 2.18, 26.59], [-8.7, 8.74, 26.62], [-2.18, 4.36, 28.06], [2.23, 4.33, 28.17], [-0.03, 0.06, 29.69], [1.93, 6.56, 29.69], [-0.02, 4.33, 29.55], [2.23, 2.23, 29.95], [-0.18, 2.24, 31.13], [-4.37, 10.92, 6.95], [-2.09, 6.55, 8.24], [-4.38, 8.43, 7.91], [-2.29, 10.92, 8.24], [-4.37, 4.67, 7.91], [-6.56, 8.74, 9.64], [-2.19, 8.73, 9.64], [-0.0, 0.0, 11.15], [-2.18, 10.92, 11.21], [-4.37, 8.74, 11.15], [-2.18, 6.55, 11.21], [-4.37, 10.92, 12.72], [-4.37, 6.55, 12.72], [-2.18, 6.55, 14.26], [-4.37, 8.74, 14.26], [-2.18, 10.92, 14.26], [-4.37, 4.37, 14.26], [-6.55, 8.74, 15.81], [-2.18, 8.74, 15.81], [-8.74, 8.74, 17.35], [-2.18, 10.92, 17.35], [-4.37, 8.74, 17.35], [-2.18, 6.55, 17.35], [-4.37, 10.92, 18.9], [-4.37, 6.55, 18.9], [2.18, 2.18, 20.44], [-4.37, 8.74, 20.44], [-6.55, 6.55, 20.44], [-4.37, 4.37, 20.44], [-6.55, 8.74, 21.99], [-2.18, 8.74, 21.99], [-8.74, 8.74, 23.53], [-2.18, 10.92, 23.53], [-4.37, 8.74, 23.53], [-2.18, 6.55, 23.53], [-4.37, 10.92, 25.08], [-4.37, 6.55, 25.08], [-6.53, 10.93, 26.66], [-4.4, 8.74, 26.63], [-6.56, 6.56, 26.65], [-0.03, 8.74, 26.57], [-6.55, 8.81, 28.24], [-2.22, 8.74, 28.16], [-4.36, 4.45, 29.55], [-6.57, 6.59, 29.76], [-4.34, 8.8, 29.76], [-1.92, 6.53, 29.73], [-4.23, 6.61, 31.0], [-3.55, 10.07, 56.55], [-5.98, 9.71, 57.05], [2.71, 3.31, 55.76], [0.19, 4.02, 55.51], [-5.74, 6.19, 55.38], [0.13, 6.1, 54.44], [-6.18, 8.54, 55.02], [-8.49, 8.94, 54.37], [-2.02, 6.89, 54.59], [-0.22, 2.45, 53.76], [-2.31, 9.09, 53.71], [-2.55, 2.76, 53.26], [-4.69, 9.21, 53.25], [-2.9, 5.34, 52.54], [-5.06, 11.71, 52.43], [1.06, 3.04, 51.83], [-1.09, 9.62, 51.78], [1.03, 5.64, 51.18], [-5.53, 7.83, 51.18], [-1.48, 5.99, 50.34], [-8.04, 8.17, 50.34], [-1.66, 8.33, 49.9], [0.53, 1.78, 49.9], [-1.72, 2.23, 49.27], [-3.91, 8.78, 49.27], [-2.16, 4.47, 48.63], [-4.35, 11.02, 48.63], [-4.51, 4.64, 48.19], [2.05, 2.46, 48.19], [-4.85, 7.16, 47.36], [1.71, 4.97, 47.36], [-0.89, 5.02, 46.71], [-3.07, 11.57, 46.71], [-0.95, 7.62, 46.07], [-7.5, 9.8, 46.07], [-3.46, 7.96, 45.24], [-1.27, 1.41, 45.24], [-3.63, 10.31, 44.79], [-1.45, 3.75, 44.79], [-3.7, 4.2, 44.17], [-5.88, 10.75, 44.17], [-4.14, 6.45, 43.53], [2.42, 4.26, 43.53], [-6.48, 6.62, 43.09], [0.07, 4.43, 43.09], [-6.82, 9.13, 42.26], [-0.27, 6.95, 42.26], [-2.87, 6.99, 41.61], [3.69, 4.81, 41.61], [-2.92, 9.59, 40.97], [-0.74, 3.04, 40.97], [-5.43, 9.94, 40.14], [-3.25, 3.39, 40.14], [3.13, 3.54, 39.69], [-3.42, 5.73, 39.69], [-5.67, 6.18, 39.07], [0.88, 3.99, 39.07], [-6.11, 8.42, 38.43], [0.44, 6.24, 38.43], [-8.46, 8.59, 37.98], [-1.9, 6.41, 37.98], [-0.06, 2.37, 37.16], [-2.24, 8.92, 37.16], [-4.83, 9.01, 36.49], [1.75, 6.75, 36.51], [-4.85, 11.61, 35.78], [-2.79, 4.94, 35.95], [1.3, 3.15, 35.05], [-5.24, 5.45, 35.13], [1.14, 5.52, 34.58], [-5.32, 7.75, 34.53], [-7.55, 8.17, 33.86], [-1.12, 6.05, 34.22], [0.54, 1.67, 33.32], [-1.45, 8.28, 33.45], [2.74, 5.2, 32.8], [-3.79, 8.39, 32.74], [-1.33, 4.56, 32.14], [-4.09, 4.19, 31.96], [-4.15, 10.98, 31.92]], "relaxed_positions_A": [[-0.01, 6.55, 6.95], [-6.46, 10.92, 8.24], [-0.01, 4.06, 7.91], [2.08, 6.55, 8.24], [-0.0, 0.3, 7.91], [-2.19, 4.37, 9.64], [2.18, 4.37, 9.64], [-4.37, 4.37, 11.15], [2.19, 6.55, 11.21], [-0.0, 4.37, 11.15], [-6.55, 10.92, 11.21], [0.0, 6.55, 12.72], [0.0, 2.18, 12.72], [2.18, 2.18, 14.26], [0.0, 4.37, 14.26], [2.18, 6.55, 14.26], [0.0, 0.0, 14.26], [-2.18, 4.37, 15.81], [2.18, 4.37, 15.81], [-4.37, 4.37, 17.35], [2.18, 6.55, 17.35], [0.0, 4.37, 17.35], [2.18, 2.18, 17.35], [0.0, 6.55, 18.9], [0.0, 2.18, 18.9], [-2.18, 6.55, 20.44], [0.0, 4.37, 20.44], [-2.18, 2.18, 20.44], [0.0, 0.0, 20.44], [-2.18, 4.37, 21.99], [2.18, 4.37, 21.99], [-4.37, 4.37, 23.53], [2.18, 6.55, 23.53], [0.0, 4.37, 23.53], [2.18, 2.18, 23.53], [0.0, 6.55, 25.08], [0.0, 2.18, 25.08], [-2.19, 6.56, 26.61], [0.06, 4.37, 26.57], [-2.16, 2.17, 26.6], [-8.7, 8.74, 26.64], [-2.15, 4.36, 28.04], [2.23, 4.32, 28.19], [-0.03, 0.06, 29.74], [1.91, 6.56, 29.69], [-0.04, 4.24, 29.52], [2.23, 2.21, 29.96], [-0.2, 2.22, 31.12], [-4.37, 10.92, 6.95], [-2.09, 6.55, 8.24], [-4.38, 8.43, 7.91], [-2.29, 10.92, 8.24], [-4.37, 4.67, 7.91], [-6.56, 8.74, 9.64], [-2.19, 8.73, 9.64], [0.0, 0.0, 11.15], [-2.18, 10.92, 11.21], [-4.37, 8.74, 11.15], [-2.18, 6.55, 11.21], [-4.37, 10.92, 12.72], [-4.37, 6.55, 12.72], [-2.18, 6.55, 14.26], [-4.37, 8.74, 14.26], [-2.18, 10.92, 14.26], [-4.37, 4.37, 14.26], [-6.55, 8.74, 15.81], [-2.18, 8.74, 15.81], [-8.74, 8.74, 17.35], [-2.18, 10.92, 17.35], [-4.37, 8.74, 17.35], [-2.18, 6.55, 17.35], [-4.37, 10.92, 18.9], [-4.37, 6.55, 18.9], [2.18, 2.18, 20.44], [-4.37, 8.74, 20.44], [-6.55, 6.55, 20.44], [-4.37, 4.37, 20.44], [-6.55, 8.74, 21.99], [-2.18, 8.74, 21.99], [-8.74, 8.74, 23.53], [-2.18, 10.92, 23.53], [-4.37, 8.74, 23.53], [-2.18, 6.55, 23.53], [-4.37, 10.92, 25.08], [-4.37, 6.55, 25.08], [-6.53, 10.92, 26.66], [-4.4, 8.74, 26.65], [-6.56, 6.57, 26.65], [-0.01, 8.74, 26.58], [-6.56, 8.81, 28.25], [-2.2, 8.78, 28.14], [-4.34, 4.49, 29.55], [-6.54, 6.59, 29.77], [-4.3, 8.83, 29.81], [-1.89, 6.55, 29.7], [-4.19, 6.62, 30.99], [-3.58, 10.04, 56.56], [-6.01, 9.68, 57.06], [2.68, 3.28, 55.77], [0.16, 4.0, 55.51], [-5.77, 6.16, 55.38], [0.1, 6.07, 54.45], [-6.21, 8.51, 55.03], [-8.52, 8.92, 54.38], [-2.05, 6.86, 54.6], [-0.25, 2.42, 53.76], [-2.35, 9.07, 53.71], [-2.58, 2.73, 53.26], [-4.72, 9.19, 53.25], [-2.93, 5.31, 52.55], [-5.09, 11.69, 52.44], [1.03, 3.01, 51.84], [-1.12, 9.59, 51.78], [0.99, 5.62, 51.18], [-5.56, 7.8, 51.18], [-1.51, 5.96, 50.35], [-8.07, 8.15, 50.35], [-1.69, 8.31, 49.9], [0.5, 1.75, 49.9], [-1.75, 2.2, 49.28], [-3.94, 8.75, 49.28], [-2.19, 4.45, 48.64], [-4.38, 11.0, 48.64], [-4.54, 4.62, 48.2], [2.01, 2.43, 48.2], [-4.88, 7.13, 47.37], [1.67, 4.95, 47.37], [-0.92, 4.99, 46.72], [-3.11, 11.55, 46.72], [-0.98, 7.59, 46.08], [-7.53, 9.78, 46.08], [-3.49, 7.94, 45.24], [-1.3, 1.39, 45.24], [-3.66, 10.28, 44.8], [-1.48, 3.73, 44.8], [-3.73, 4.18, 44.17], [-5.91, 10.73, 44.17], [-4.17, 6.42, 43.54], [2.39, 4.24, 43.54], [-6.51, 6.59, 43.09], [0.04, 4.41, 43.09], [-6.85, 9.11, 42.27], [-0.3, 6.92, 42.27], [-2.9, 6.97, 41.62], [3.66, 4.78, 41.62], [-2.95, 9.57, 40.97], [-0.77, 3.01, 40.97], [-5.46, 9.91, 40.14], [-3.28, 3.36, 40.14], [3.1, 3.52, 39.69], [-3.45, 5.7, 39.69], [-5.7, 6.15, 39.07], [0.85, 3.97, 39.07], [-6.14, 8.4, 38.43], [0.41, 6.21, 38.43], [-8.49, 8.57, 37.99], [-1.93, 6.38, 37.99], [-0.09, 2.34, 37.16], [-2.27, 8.9, 37.16], [-4.87, 8.98, 36.49], [1.71, 6.71, 36.5], [-4.9, 11.58, 35.81], [-2.83, 4.91, 35.96], [1.25, 3.14, 35.03], [-5.28, 5.45, 35.14], [1.07, 5.5, 34.55], [-5.37, 7.74, 34.53], [-7.6, 8.14, 33.89], [-1.19, 6.04, 34.2], [0.51, 1.64, 33.31], [-1.5, 8.27, 33.48], [2.71, 5.14, 32.81], [-3.84, 8.37, 32.75], [-1.37, 4.58, 32.07], [-4.18, 4.22, 31.96], [-4.13, 10.97, 31.93]], "largest_force_eV_per_A": 0.051}, "notes_on_the_results": {"warnings": ["The slab of TiPtSn carries a field, by which its levels are put 0.14 eV higher at the interface than in its middle. The values are less sure for that.", "Alone, the slab of TiPtSn has states deep in its gap, as a face that isn't fully reconstructed does. Its bare levels, the dipole and the work may therefore be far from a real surface's, and so may the line-up where the crystals hardly bond.", "CdSiAs₂'s bare levels, and so the dipole, are those of its partly filled plane, and may be far from a real surface's. So may the line-up, where the crystals hardly bond.", "The joined cell has next to no gap in r²SCAN, so the offsets depend on how the states there are filled.", "The joined cell has rearranged, moving an atom of Cd in CdSiAs₂ by 4.0 Å, and another search could end elsewhere."]}, "run_times": ["structure search with the learned potential PET-MAD and D3 (176 atoms): 408 s on 16 vCPUs (AMD EPYC).", "r²SCAN+rVV10 potentials and edges of a bulk crystal in our DFT code, 2 runs (3 to 8 atoms): 5 to 9 s each on 16 vCPUs (AMD EPYC, Intel Xeon).", "HSE06 band edges of a bulk crystal in our DFT code, 2 runs (3 to 8 atoms): 8 to 12 s each on 16 vCPUs (AMD EPYC).", "r²SCAN+rVV10 relaxation of a slab in our DFT code, 3 runs (80 to 176 atoms): 178 to 871 s each on 16 vCPUs (Intel Xeon).", "r²SCAN+rVV10 single point of a slab in our DFT code, 3 runs (80 to 176 atoms): 112 to 465 s each on 16 vCPUs (Intel Xeon)."]}